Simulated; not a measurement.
{"formula": "LaP6N12H4", "space_group": "Aem2", "property": "Bader charges", "method": {"name": "r²SCAN, with Bader's analysis of the density", "program": "our DFT code", "known_error": "In our tests on over 100 crystals, our DFT code's and VASP's mean charges of an element differed by 0.01 e in the median, and by about 0.3 e at most, in perchlorates, where our DFT code's match a calculation with all the electrons."}, "notes": ["Sites are numbered by element in the order of the structure's list, and are given only where an element's atoms differ by 0.05 e or more.", "A Bader charge is not an oxidation state: in a salt it's usually smaller, and in an alloy it also counts how the atoms share the space.", "Our own script averages the atoms' charges, and gives any maximum of the density on a bond between two like atoms of a non-metal or metalloid to those atoms.", "The remaining notes are on the crystal's structure and ground state.", "r²SCAN can choose the wrong magnetic order, or give one to a crystal that really has none."], "caution": "The crystal's structure or ground state is in some doubt; see the notes after the results.", "values": {"mean_charges_e": {"La": 1.71, "P": 3.65, "N": -2.12, "H": 0.46}, "charges_of_unlike_sites_e": {"N1": -2.23, "N2": -1.91, "N3": -2.21, "N4": -2.19, "N5": -1.97, "N6": -2.2, "H1": 0.43, "H2": 0.48}, "mean_basin_volumes_Å3": {"La": 25.2, "P": 3.4, "N": 15.8, "H": 3.0}}, "structure": {"cell": {"a": 8.642, "b": 23.431, "c": 4.882}, "sites": [["La", "4c", 0.2158, 0.25, 0], ["P", "8d", 0.0885, 0.1447, 0.4269], ["P", "8d", 0.2725, 0.0351, 0.3908], ["P", "8d", 0.4142, 0.1535, 0.4394], ["N", "8d", 0.0613, 0.1582, 0.1065], ["N", "8d", 0.1148, 0.0728, 0.4666], ["N", "8d", 0.2446, 0.1764, 0.5259], ["N", "8d", 0.283, 0.0215, 0.069], ["N", "8d", 0.4093, 0.0817, 0.4698], ["N", "8d", 0.446, 0.1746, 0.1296], ["H", "8d", 0.0138, 0.0528, 0.4177], ["H", "8d", 0.4823, 0.0637, 0.9753]], "relaxed_in": "r²SCAN", "starting_structure": "a guess, made by putting other elements into another crystal's structure, and relaxing or resizing it with learned potentials"}, "ground_state": {"method": "r²SCAN", "program": "our DFT code", "energy_above_hull_meV_per_atom": 48, "magnetic_order": "ferromagnetic", "kind_of_order_is_decided_in_this_method": false}, "notes_on_the_results": {"notes": ["The remaining notes are on the crystal's structure and ground state.", "The crystal's relaxation began in space group Fmm2 with 23 atoms in the primitive cell, and didn't keep that symmetry.", "The magnetic order is undecided, since the lowest states are too close to rank with confidence.", "The gap depends on the order: in r²SCAN and on the same k-points, another state, with opposed spins and no net moment, has a gap that is 0.07 eV wider.", "Where a spin is spread over several atoms, as here, the gap in r²SCAN was typically about half of HSE06's in our tests."]}, "run_times": {"this_property": ["Our DFT code, r²SCAN single point with Bader charges (92 atoms, 144 k-points, spin-polarised): 15 min on 16 vCPUs (Intel Xeon)."]}}